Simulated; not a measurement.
{"material": "P-3m1 Ge₂As₂Te₅(0001) on Fm-3m SrF₂(111)", "family": "junctions of semiconductors and insulators", "design": {"substrate": "SrF2", "film": "Ge2As2Te5", "fit": 1}, "method": "One abrupt interface between two stoichiometric slabs in vacuum, at 0 K, with the film strained to the substrate. Each crystal was relaxed beforehand in r²SCAN+rVV10 in VASP. The learned potential PET-MAD ranked its faces and endings, and with D3 chose the arrangement, and but for a ferromagnet set the film's thinning and inner displacements and each slab's far face, which DFT holds as they are. r²SCAN+rVV10 in our DFT code (PAW, 480 eV, dipole correction) relaxed up to 6 Å on each side of the interface, and the same atoms of each slab alone, for up to three pairs of endings. The values are those of the pair with the highest work of separation less what its two cuts cost in the potential. Band edges are those of the unstrained bulk crystals in HSE06, plus any spin–orbit shift from r²SCAN in VASP, lined up by the atoms' potentials in each slab's middle, and followed to the interface along any field there.", "check_against_measurements": {"summary": "The valence offsets were compared with published measurements on 103 pairs, whatever face was measured, and the conduction offsets on 40, many of them derived from measured gaps. They were 0.91 and 0.93 eV off (root mean square). Half of the valence offsets were within 0.38 eV, but 19 missed by over 1 eV, and the worst by 3.9 eV. Sorted afterwards, those with a face that is said to be made neutral by a partly filled plane, or with a warning of a field, did no better than predicting no change, and those with a gap of over 6 eV were about 1.2 eV off. The work and the dipole are unchecked. About a fifth of the library was added after this comparison: most of its magnets, ordered alloys and semimetals, every crystal of over 24 atoms, and those with Pr, Nd or a noble gas.", "properties": {"valence offset": {"bar": "missed, with a mean error in a change of 0.92 eV, against a bar of 0.35 and 1.76 for predicting no change", "least_change_taken_as_resolved": "0.95 eV"}, "conduction offset": {"bar": "missed, with a mean error in a change of 0.70 eV, against a bar of 0.35 and 1.42 for predicting no change", "least_change_taken_as_resolved": "0.95 eV"}}}, "known_limit": "Our DFT code often warns that a k-mesh, which is shifted off Γ, lacks the crystal's symmetry. For 107 bulk crystals with that warning, the HSE06 gaps were within 0.1 eV of VASP's. Its effect on the slabs is untested.", "warnings": ["Spin–orbit coupling may close or invert Ge₂As₂Te₅'s gap, which these edges don't allow for, so they may be out by a few tenths of an eV.", "Nothing tests whether the two crystals would react, or whether this interface could be grown. Other faces, endings or oxygen contents can give very different values."], "substrate": {"formula": "SrF2", "space_group": "Fm-3m", "lattice_lengths_A": [5.774, 5.774, 5.774], "face": "(111)", "cells_in_the_ending": 1, "outer_planes_before_relaxing": "F, Sr at 0.8 Å, F at 1.7 Å", "hse06_gap_eV": 9.07, "spin_orbit_coupling_included": true, "bare_ionisation_energy_eV": 9.41, "bare_electron_affinity_eV": 0.34}, "film": {"formula": "Ge2As2Te5", "space_group": "P-3m1", "lattice_lengths_A": [4.111, 4.111, 16.885], "face": "(0001)", "cells_in_the_ending": 1, "outer_planes_before_relaxing": "Te, As at 1.5 Å", "hse06_gap_eV": 0.45, "spin_orbit_coupling_included": true, "bare_ionisation_energy_eV": 4.71, "bare_electron_affinity_eV": 4.26}, "fit": "1 cell of Ge₂As₂Te₅(0001) on 1 of SrF₂(111), with [2-1-10] along [10-1], in 14.4 Å² and 36 atoms; the film is strained by −0.7% and −0.7% in the plane and +0.9% along its normal", "values": {"valence_offset_eV": 4.64, "conduction_offset_eV": -3.98, "work_of_separation_J_per_m2": 0.27, "shortest_distance_across_A": 3.67, "interface_dipole_eV": -0.06, "alignment": "straddling (type I), with the lower conduction edge in Ge₂As₂Te₅ and the higher valence edge in Ge₂As₂Te₅"}, "standard_errors": {}, "definitions": {"valence_offset_eV": "The film's valence edge less the substrate's.", "conduction_offset_eV": "The film's conduction edge less the substrate's.", "work_of_separation_J_per_m2": "The energy to part the interface into two relaxed slabs, with the film still strained.", "shortest_distance_across_A": "The shortest distance between an atom of the substrate and one of the film.", "interface_dipole_eV": "How far joining raises the film's levels against the substrate's, from where a common vacuum level puts them."}, "search": ["the learned potential PET-MAD, with D3's dispersion, relaxed 32 placings, and has a work of separation of 0.32 J/m² for this one", "SrF₂ ends, before relaxing and in one cell of its face, in F, Sr at 0.8 Å, F at 1.7 Å", "Ge₂As₂Te₅ ends, before relaxing and in one cell of its face, in Te, As at 1.5 Å"], "other_endings": [], "bonding": "shortest distance across 3.67 Å (Te–F, the film's atom first); contacts within 1.17 times their covalent radii and 0.7 Å of both atoms' shortest: Te–Sr 6.9 per nm² at 3.69 Å", "structure": {"cell_A": [[4.083, 0.0, 0.0], [-2.041, 3.536, 0.0], [0.0, 0.0, 67.2]], "symbols": "F Sr F F Sr F F Sr F F Sr F F Sr F F Sr F Te As Te Ge Te Ge Te As Te Te As Te Ge Te Ge Te As Te", "substrate_atoms": 18, "positions_from_the_learned_potential_A": [[0.0, 0.0, 7.61], [2.04, 1.18, 8.42], [0.0, 2.36, 9.26], [2.04, 1.18, 10.9], [-0.0, 2.36, 11.74], [0.0, 0.0, 12.58], [0.0, 2.36, 14.24], [0.0, 0.0, 15.08], [2.04, 1.18, 15.91], [0.0, 0.0, 17.58], [2.04, 1.18, 18.41], [0.0, 2.36, 19.24], [2.04, 1.18, 20.91], [-0.0, 2.35, 21.75], [2.04, 3.53, 22.59], [-0.0, 2.35, 24.23], [2.04, 3.53, 25.06], [2.04, 1.17, 25.88], [-0.01, 2.29, 59.59], [2.04, 1.11, 58.01], [2.04, 3.47, 56.18], [-0.01, 2.29, 54.47], [2.03, 1.11, 52.68], [2.03, 3.46, 50.89], [-0.01, 2.29, 49.18], [2.03, 1.11, 47.3], [2.03, 3.46, 45.75], [-0.01, 2.29, 42.57], [2.04, 1.11, 41.02], [2.03, 3.47, 39.14], [-0.01, 2.29, 37.42], [2.03, 1.11, 35.64], [2.03, 3.46, 33.85], [-0.0, 2.29, 32.14], [2.04, 1.11, 30.29], [2.04, 3.47, 28.75]], "relaxed_positions_A": [[0.0, 0.0, 7.61], [2.04, 1.18, 8.42], [0.0, 2.36, 9.26], [2.04, 1.18, 10.9], [-0.0, 2.36, 11.74], [0.0, 0.0, 12.58], [0.0, 2.36, 14.24], [0.0, 0.0, 15.08], [2.04, 1.18, 15.91], [0.0, 0.0, 17.58], [2.04, 1.18, 18.41], [0.0, 2.36, 19.24], [2.04, 1.18, 20.91], [-0.0, 2.36, 21.74], [2.04, 3.53, 22.58], [-0.0, 2.35, 24.22], [2.04, 3.53, 25.06], [2.04, 1.17, 25.87], [-0.01, 2.3, 59.61], [2.03, 1.12, 58.03], [2.03, 3.48, 56.19], [-0.01, 2.3, 54.48], [2.03, 1.12, 52.7], [2.03, 3.47, 50.91], [-0.01, 2.3, 49.2], [2.03, 1.12, 47.32], [2.03, 3.47, 45.77], [-0.01, 2.3, 42.59], [2.03, 1.12, 41.04], [2.03, 3.48, 39.16], [-0.01, 2.3, 37.44], [2.03, 1.12, 35.65], [2.03, 3.47, 33.87], [0.0, 2.29, 32.14], [2.03, 1.12, 30.28], [2.04, 3.47, 28.74]], "largest_force_eV_per_A": 0.019}, "run_times": ["structure search with the learned potential PET-MAD and D3 (36 atoms): 107 s on 16 vCPUs (Intel Xeon).", "r²SCAN+rVV10 potentials and edges of a bulk crystal in our DFT code, 2 runs (3 to 9 atoms): 8 to 10 s each on 16 vCPUs (Intel Xeon).", "HSE06 band edges of a bulk crystal in our DFT code, 2 runs (3 to 9 atoms): 9 to 16 s each on 16 vCPUs (Intel Xeon).", "r²SCAN+rVV10 relaxation of a slab in our DFT code, 3 runs (18 to 36 atoms): 13 to 92 s each on 16 vCPUs (AMD EPYC, Intel Xeon).", "r²SCAN+rVV10 single point of a slab in our DFT code, 3 runs (18 to 36 atoms): 9 to 41 s each on 16 vCPUs (AMD EPYC, Intel Xeon)."]}